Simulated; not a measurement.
{"material": "P-6m2 WN(0001) on P6₃/mmc MoTe₂(0001)", "family": "metals on semiconductors and insulators", "design": {"substrate": "MoTe2", "film": "WN", "fit": 1}, "method": "One abrupt interface between two stoichiometric slabs in vacuum, at 0 K, with the film strained to the substrate. Indices are on the axes of each space group's standard setting. Each crystal was relaxed beforehand in r²SCAN+rVV10 in VASP. The learned potential PET-MAD ranked its faces and endings, and with D3 chose the arrangement, and but for magnetic metals and some other magnets set the film's thinning and inner displacements and each slab's far face, which DFT holds as they are. r²SCAN+rVV10 in our DFT code (PAW, 480 eV, dipole correction) relaxed up to 6 Å on each side of the interface, and the same atoms of each slab alone, for up to three pairs of endings. The values are those of the pair with the highest work of separation less the cost of its two cuts, which is the potential's less what the bare slabs gain in DFT. Band edges are those of the unstrained bulk crystals in HSE06, plus any spin–orbit shift from r²SCAN in VASP, lined up by the atoms' potentials in each slab's middle, and followed to the interface along any field there.", "check_against_measurements": {"summary": "The barriers were compared with published measurements on 249 pairs, whatever face was measured and with a pair's two barriers related by its measured gap, and were 0.45 eV off for electrons and 0.53 for holes (root mean square), with the largest misses on wide gaps. Their differences between two substrates under one metal beat predicting none, though for electrons only narrowly without the gaps of over 5 eV, but those between two metals on one substrate didn't: they were 0.44 eV off against 0.38, though 70% of those measured at 0.2 eV or more had the right sign. The works were compared with those of 62 pairs, mostly from liquid drops on ceramics or glass and then raised by 28% (the median by which the solid metals' calculated surface energies exceed their liquids' measured surface tensions), and were 0.76 J/m² too high on average, most of all on nitrides, SiC and diamond, and their differences were worse than predicting none (1.04 against 0.54 J/m²). The dipole is unchecked. Where two metals' barriers were calculated to differ by 0.65 eV or more, the measured difference was typically a third of that, so a ranking of metals is the calculation's, and may not hold in real contacts. The 25 electron barriers that were calculated at 0.6 eV or less, with 1.5 eV or more for holes, were 0.5 eV too low on average. About a fifth of the library was added after this comparison: most of its magnets, ordered alloys and semimetals, every crystal of over 24 atoms, and those with Pr, Nd or a noble gas. Eleven electron barriers with those metals, seven of them Cr's, were then 0.77 eV off, or 0.43 without Cr on BN, which was 2.2 eV too low. Three more were stopped unfinished.", "properties": {"electron barrier": {"bar": "missed, with an error in a change of substrate of 0.63 eV, against a bar of 0.40 and 1.31 for predicting no change", "least_change_taken_as_resolved": "0.65 eV"}, "hole barrier": {"bar": "missed, with an error in a change of substrate of 0.80 eV, against a bar of 0.40 and 1.71 for predicting no change", "least_change_taken_as_resolved": "0.8 eV"}}, "failed": {"a barrier's change between two metals on one substrate": "an error of 0.44 eV, against a bar of 0.40 and 0.38 for predicting no change", "work of separation": "an error in a change of 1.04 J/m², against a bar of 0.45 and 0.54 for predicting no change"}}, "known_limit": "Against measurements of liquid metals on crystals with a gap, this method's works of separation did worse than predicting no change. They are those of ideal, clean faces, and can be many times the measured ones, above all on diamond, SiC and nitrides.", "warnings": ["Nothing tests how far the two crystals would react in time, or whether this interface could be grown. Other faces, endings or oxygen contents can give very different values."], "substrate": {"formula": "MoTe2", "space_group": "P6_3/mmc", "lattice_lengths_A": [3.546, 3.546, 14.239], "face": "(0001)", "cells_in_the_ending": 1, "outer_planes_before_relaxing": "Te, Mo at 1.8 Å", "on_the_relaxed_bare_face": "each element's outermost atom lies at a depth of 0.0 Å for Te and 1.8 Å for Mo", "hse06_gap_eV": 1.21, "r2scan_rvv10_gap_without_spin_orbit_coupling_eV": 0.9, "spin_orbit_coupling_included": true, "bare_ionisation_energy_eV": 5.14, "bare_electron_affinity_eV": 3.93}, "film": {"formula": "WN", "space_group": "P-6m2", "lattice_lengths_A": [2.845, 2.845, 2.888], "face": "(0001)", "cells_in_the_ending": 1, "outer_planes_before_relaxing": "W, N at 1.4 Å, W at 2.9 Å", "on_the_relaxed_bare_face": "each element's outermost atom lies at a depth of 0.0 Å for W and 1.5 Å for N", "note": "The lattice lengths are the unstrained crystal's, and the bare levels the strained film's.", "bare_work_function_eV": 5.51}, "fit": "12 cells of WN(0001) on 7 of MoTe₂(0001), with [10-10] along [5-4-10], in 76.2 Å² and 180 atoms; the film is strained by −4.8% and −4.8% in the plane and +3.6% along its normal", "values": {"electron_barrier_eV": 0.53, "hole_barrier_eV": 0.68, "work_of_separation_J_per_m2": 1.58, "shortest_distance_across_A": 2.7, "interface_dipole_eV": 1.06}, "standard_errors": {}, "definitions": {"electron_barrier_eV": "The substrate's conduction edge less the Fermi level.", "hole_barrier_eV": "The Fermi level less the substrate's valence edge.", "work_of_separation_J_per_m2": "The energy to part the interface into two relaxed slabs, with the film still strained.", "shortest_distance_across_A": "The shortest distance between an atom of the substrate and one of the film.", "interface_dipole_eV": "How far joining raises the film's levels against the substrate's, from where a common vacuum level puts them."}, "search": ["the learned potential PET-MAD, with D3's dispersion, relaxed 32 placings of 2 pairs of endings, and has a work of separation of 1.78 J/m² for this one", "MoTe₂ ends, before relaxing and in one cell of its face, in Te, Mo at 1.8 Å", "WN ends, before relaxing and in one cell of its face, in W, N at 1.4 Å, W at 2.9 Å"], "other_endings": ["in the same DFT with WN ending in N, W at 1.4 Å, N at 2.9 Å, which ranks 0.63 J/m² behind: electron barrier 0.99 eV, hole barrier 0.22 eV, dipole +2.50 eV and work of separation 0.87 J/m², with a bare work function of 7.42 eV for WN and N–Te nearest across (its joined cell's furthest atom, of N, moved 0.33 Å; less sure, for charge in r²SCAN's own bands)"], "bonding": "shortest distance across 2.70 Å (W–Te, the film's atom first); contacts within 1.17 times their covalent radii and 0.7 Å of both atoms' shortest: W–Te 19.7 per nm² at 2.70–3.39 Å", "structure": {"cell_A": [[-1.773, 9.212, 0.0], [-7.092, -6.142, 0.0], [0.0, 0.0, 51.2]], "symbols": "Te Mo Te Te Mo Te Te Mo Te Te Mo Te Te Mo Te Te Mo Te Te Mo Te Te Mo Te Te Mo Te Te Mo Te Te Mo Te Te Mo Te Te Mo Te Te Mo Te Te Mo Te Te Mo Te Te Mo Te Te Mo Te Te Mo Te Te Mo Te Te Mo Te Te Mo Te Te Mo Te Te Mo Te Te Mo Te Te Mo Te Te Mo Te Te Mo Te N W N W N W N W N W N W N W N W N W N W N W N W N W N W N W N W N W N W N W N W N W N W N W N W N W N W N W N W N W N W N W N W N W N W N W N W N W N W N W N W N W N W N W N W N W N W N W N W", "substrate_atoms": 84, "positions_from_the_learned_potential_A": [[-3.55, -2.05, 6.84], [-5.33, -1.02, 8.63], [-3.55, -2.05, 10.43], [-5.32, -1.02, 13.9], [-3.55, -2.05, 15.7], [-5.32, -1.02, 17.49], [-3.55, -2.05, 21.02], [-5.32, -1.02, 22.82], [-3.55, -2.05, 24.61], [-5.27, -1.08, 28.1], [-3.52, -2.16, 29.92], [-5.32, -1.04, 31.6], [-5.32, 1.02, 6.84], [-7.1, 2.05, 8.63], [-5.32, 1.02, 10.43], [-7.09, 2.05, 13.9], [-5.32, 1.02, 15.7], [-7.09, 2.05, 17.49], [-5.32, 1.02, 21.02], [-7.09, 2.05, 22.82], [-5.32, 1.02, 24.61], [-7.09, 2.0, 28.1], [-5.27, 1.02, 29.84], [-7.11, 1.94, 31.61], [-1.78, 1.02, 6.84], [-3.55, 2.05, 8.63], [-1.78, 1.02, 10.43], [-3.55, 2.05, 13.9], [-1.77, 1.02, 15.7], [-3.55, 2.05, 17.49], [-1.77, 1.02, 21.02], [-3.55, 2.05, 22.82], [-1.77, 1.02, 24.61], [-3.47, 2.04, 28.12], [-1.76, 0.95, 29.93], [-3.52, 2.03, 31.8], [-3.55, 4.09, 6.84], [-5.33, 5.12, 8.63], [-3.55, 4.09, 10.43], [-5.32, 5.12, 13.9], [-3.55, 4.09, 15.7], [-5.32, 5.12, 17.49], [-3.55, 4.09, 21.02], [-5.32, 5.12, 22.82], [-3.55, 4.09, 24.61], [-5.3, 5.06, 28.1], [-3.58, 4.07, 29.92], [-5.3, 5.05, 31.94], [-7.1, 4.09, 6.84], [-7.1, -4.09, 8.63], [-7.1, 4.09, 10.43], [-7.09, -4.09, 13.9], [-7.09, 4.09, 15.7], [-7.09, -4.09, 17.49], [-7.09, 4.09, 21.02], [-7.09, -4.09, 22.82], [-7.09, 4.09, 24.61], [-7.06, -4.23, 28.12], [-7.02, 4.05, 29.92], [-7.03, -4.18, 31.78], [-7.1, -2.05, 6.84], [-1.78, 5.12, 8.63], [-7.1, -2.05, 10.43], [-1.77, 5.12, 13.9], [-7.09, -2.05, 15.7], [-1.77, 5.12, 17.49], [-7.09, -2.05, 21.02], [-1.77, 5.12, 22.82], [-7.09, -2.05, 24.61], [-1.77, 5.04, 28.1], [-7.04, -2.16, 29.83], [-1.7, 5.05, 31.6], [-1.78, 7.17, 6.84], [-1.78, -1.02, 8.63], [-1.78, 7.16, 10.43], [-1.77, -1.02, 13.9], [-1.77, 7.17, 15.7], [-1.77, -1.02, 17.49], [-1.77, 7.17, 21.02], [-1.77, -1.02, 22.82], [-1.77, 7.17, 24.61], [-1.82, -1.06, 28.11], [-1.83, 7.11, 29.84], [-1.79, -1.11, 31.81], [-5.32, -2.14, 44.36], [-5.61, -0.61, 43.16], [-5.32, -2.14, 41.64], [-5.61, -0.6, 40.22], [-5.32, -2.14, 38.73], [-5.61, -0.6, 37.23], [-5.33, -2.14, 35.78], [-5.6, -0.63, 34.25], [-1.77, 0.93, 44.36], [-2.07, 2.46, 43.16], [-1.77, 0.93, 41.64], [-2.07, 2.47, 40.22], [-1.77, 0.93, 38.73], [-2.06, 2.47, 37.26], [-1.77, 0.93, 35.77], [-2.09, 2.47, 34.31], [-2.66, -1.63, 44.36], [-2.95, -0.09, 43.16], [-2.66, -1.63, 41.64], [-2.95, -0.09, 40.22], [-2.65, -1.63, 38.73], [-2.95, -0.09, 37.26], [-2.65, -1.62, 35.79], [-2.94, -0.11, 34.31], [-5.32, 5.02, 44.36], [-3.84, -2.65, 43.16], [-5.32, 5.02, 41.64], [-3.84, -2.65, 40.22], [-5.31, 5.03, 38.73], [-3.84, -2.64, 37.27], [-5.31, 5.03, 35.81], [-3.84, -2.67, 34.35], [-6.21, -4.7, 44.36], [-6.5, -3.17, 43.16], [-6.21, -4.7, 41.64], [-6.5, -3.16, 40.22], [-6.2, -4.7, 38.73], [-6.5, -3.16, 37.26], [-6.21, -4.7, 35.79], [-6.5, -3.18, 34.3], [-1.77, 8.09, 44.36], [-0.29, 0.42, 43.16], [-1.77, 8.1, 41.64], [-0.29, 0.42, 40.22], [-1.76, 8.1, 38.73], [-0.29, 0.42, 37.26], [-1.76, 8.11, 35.77], [-0.27, 0.44, 34.31], [-2.66, 5.54, 44.36], [-2.95, 7.07, 43.16], [-2.66, 5.54, 41.64], [-2.95, 7.07, 40.22], [-2.65, 5.54, 38.73], [-2.94, 7.08, 37.26], [-2.64, 5.55, 35.78], [-2.95, 7.09, 34.31], [-6.21, 2.46, 44.36], [-6.5, 4.0, 43.16], [-6.21, 2.47, 41.64], [-6.5, 4.0, 40.22], [-6.2, 2.46, 38.73], [-6.5, 4.0, 37.27], [-6.19, 2.45, 35.78], [-6.47, 4.01, 34.35], [-7.09, -0.09, 44.36], [-7.39, 1.44, 43.16], [-7.09, -0.09, 41.64], [-7.39, 1.44, 40.22], [-7.09, -0.09, 38.73], [-7.38, 1.44, 37.24], [-7.08, -0.09, 35.74], [-7.36, 1.47, 34.26], [-0.89, 3.49, 44.36], [-1.18, 5.02, 43.16], [-0.89, 3.49, 41.64], [-1.18, 5.03, 40.22], [-0.88, 3.49, 38.73], [-1.17, 5.03, 37.23], [-0.89, 3.5, 35.77], [-1.2, 5.04, 34.25], [-3.55, 2.98, 44.36], [-3.84, 4.51, 43.16], [-3.55, 2.98, 41.64], [-3.84, 4.51, 40.22], [-3.54, 2.98, 38.73], [-3.83, 4.52, 37.27], [-3.53, 2.97, 35.79], [-3.85, 4.54, 34.35], [-4.43, 0.42, 44.36], [-4.73, 1.95, 43.16], [-4.43, 0.42, 41.64], [-4.73, 1.95, 40.22], [-4.43, 0.42, 38.73], [-4.72, 1.95, 37.26], [-4.42, 0.41, 35.76], [-4.7, 1.96, 34.31]], "relaxed_positions_A": [[-3.55, -2.05, 6.84], [-5.33, -1.02, 8.63], [-3.55, -2.05, 10.43], [-5.32, -1.02, 13.9], [-3.55, -2.05, 15.7], [-5.32, -1.02, 17.49], [-3.55, -2.05, 21.02], [-5.32, -1.02, 22.82], [-3.55, -2.05, 24.61], [-5.28, -1.04, 28.01], [-3.58, -2.03, 29.9], [-5.35, -0.98, 31.59], [-5.32, 1.02, 6.84], [-7.1, 2.05, 8.63], [-5.32, 1.02, 10.43], [-7.09, 2.05, 13.9], [-5.32, 1.02, 15.7], [-7.09, 2.05, 17.49], [-5.32, 1.02, 21.02], [-7.09, 2.05, 22.82], [-5.32, 1.02, 24.61], [-7.09, 2.03, 28.04], [-5.31, 1.0, 29.8], [-7.11, 1.93, 31.59], [-1.78, 1.02, 6.84], [-3.55, 2.05, 8.63], [-1.78, 1.02, 10.43], [-3.55, 2.05, 13.9], [-1.77, 1.02, 15.7], [-3.55, 2.05, 17.49], [-1.77, 1.02, 21.02], [-3.55, 2.05, 22.82], [-1.77, 1.02, 24.61], [-3.48, 2.05, 28.12], [-1.75, 0.99, 29.93], [-3.51, 2.06, 31.79], [-3.55, 4.09, 6.84], [-5.33, 5.12, 8.63], [-3.55, 4.09, 10.43], [-5.32, 5.12, 13.9], [-3.55, 4.09, 15.7], [-5.32, 5.12, 17.49], [-3.55, 4.09, 21.02], [-5.32, 5.12, 22.82], [-3.55, 4.09, 24.61], [-5.31, 5.09, 28.16], [-3.5, 4.09, 29.93], [-5.32, 5.09, 31.85], [-7.1, 4.09, 6.84], [-7.1, -4.09, 8.63], [-7.1, 4.09, 10.43], [-7.09, -4.09, 13.9], [-7.09, 4.09, 15.7], [-7.09, -4.09, 17.49], [-7.09, 4.09, 21.02], [-7.09, -4.09, 22.82], [-7.09, 4.09, 24.61], [-7.07, -4.18, 28.1], [-7.09, 4.01, 29.91], [-7.04, -4.13, 31.76], [-7.1, -2.05, 6.84], [-1.78, 5.12, 8.63], [-7.1, -2.05, 10.43], [-1.77, 5.12, 13.9], [-7.09, -2.05, 15.7], [-1.77, 5.12, 17.49], [-7.09, -2.05, 21.02], [-1.77, 5.12, 22.82], [-7.09, -2.05, 24.61], [-1.77, 5.07, 28.05], [-7.03, -2.08, 29.79], [-1.65, 5.09, 31.58], [-1.78, 7.17, 6.84], [-1.78, -1.02, 8.63], [-1.78, 7.16, 10.43], [-1.77, -1.02, 13.9], [-1.77, 7.17, 15.7], [-1.77, -1.02, 17.49], [-1.77, 7.17, 21.02], [-1.77, -1.02, 22.82], [-1.77, 7.17, 24.61], [-1.8, -1.02, 28.11], [-1.77, 7.12, 29.81], [-1.8, -1.06, 31.8], [-5.33, -2.13, 44.4], [-5.62, -0.6, 43.2], [-5.33, -2.13, 41.68], [-5.62, -0.6, 40.26], [-5.33, -2.13, 38.78], [-5.62, -0.6, 37.27], [-5.32, -2.14, 35.81], [-5.59, -0.63, 34.26], [-1.78, 0.94, 44.4], [-2.08, 2.47, 43.2], [-1.78, 0.94, 41.68], [-2.08, 2.48, 40.26], [-1.79, 0.94, 38.79], [-2.06, 2.48, 37.29], [-1.76, 0.93, 35.82], [-2.08, 2.48, 34.32], [-2.67, -1.62, 44.4], [-2.97, -0.09, 43.2], [-2.67, -1.62, 41.68], [-2.96, -0.08, 40.26], [-2.67, -1.62, 38.79], [-2.96, -0.08, 37.29], [-2.65, -1.62, 35.81], [-2.93, -0.11, 34.32], [-5.33, 5.03, 44.4], [-3.85, -2.64, 43.2], [-5.33, 5.03, 41.68], [-3.85, -2.64, 40.26], [-5.33, 5.04, 38.77], [-3.84, -2.63, 37.29], [-5.31, 5.03, 35.84], [-3.84, -2.68, 34.35], [-6.22, -4.69, 44.4], [-6.51, -3.16, 43.2], [-6.22, -4.69, 41.68], [-6.51, -3.15, 40.26], [-6.22, -4.69, 38.77], [-6.51, -3.15, 37.29], [-6.2, -4.71, 35.82], [-6.51, -3.18, 34.31], [-1.78, 8.1, 44.4], [-0.31, 0.43, 43.2], [-1.78, 8.1, 41.68], [-0.31, 0.43, 40.26], [-1.78, 8.1, 38.79], [-0.3, 0.42, 37.29], [-1.75, 8.1, 35.8], [-0.26, 0.44, 34.33], [-2.67, 5.54, 44.4], [-2.97, 7.08, 43.2], [-2.67, 5.55, 41.68], [-2.96, 7.08, 40.26], [-2.67, 5.55, 38.79], [-2.95, 7.08, 37.29], [-2.64, 5.55, 35.81], [-2.94, 7.09, 34.32], [-6.22, 2.47, 44.4], [-6.51, 4.01, 43.2], [-6.22, 2.48, 41.68], [-6.51, 4.01, 40.26], [-6.22, 2.47, 38.78], [-6.51, 4.0, 37.3], [-6.18, 2.46, 35.81], [-6.45, 4.0, 34.36], [-7.1, -0.08, 44.4], [-7.4, 1.45, 43.2], [-7.1, -0.08, 41.68], [-7.4, 1.45, 40.26], [-7.1, -0.08, 38.79], [-7.39, 1.44, 37.27], [-7.08, -0.09, 35.78], [-7.35, 1.47, 34.26], [-0.9, 3.5, 44.4], [-1.19, 5.03, 43.2], [-0.9, 3.5, 41.68], [-1.19, 5.03, 40.26], [-0.9, 3.51, 38.78], [-1.18, 5.04, 37.27], [-0.88, 3.5, 35.8], [-1.19, 5.04, 34.26], [-3.56, 2.99, 44.4], [-3.85, 4.52, 43.2], [-3.56, 2.99, 41.68], [-3.85, 4.52, 40.26], [-3.56, 2.99, 38.78], [-3.84, 4.52, 37.29], [-3.52, 2.98, 35.82], [-3.84, 4.54, 34.36], [-4.44, 0.43, 44.4], [-4.74, 1.96, 43.2], [-4.44, 0.43, 41.68], [-4.74, 1.96, 40.26], [-4.45, 0.43, 38.79], [-4.73, 1.95, 37.29], [-4.41, 0.41, 35.79], [-4.7, 1.95, 34.32]], "largest_force_eV_per_A": 0.047}, "run_times": ["structure search with the learned potential PET-MAD and D3 (180 atoms): 293 s on 16 vCPUs (AMD EPYC).", "r²SCAN+rVV10 potentials and edges of a bulk crystal in our DFT code (6 atoms): 4 s on 16 vCPUs (AMD EPYC).", "HSE06 band edges of a bulk crystal in our DFT code (6 atoms): 31 s on 16 vCPUs (Intel Xeon).", "r²SCAN+rVV10 relaxation of a slab in our DFT code, 5 runs (84 to 180 atoms): 40 to 688 s each on 16 vCPUs (AMD EPYC).", "r²SCAN+rVV10 single point of a slab in our DFT code, 2 runs (180 atoms): 299 to 380 s each on 60 vCPUs (AMD EPYC, Intel Xeon).", "r²SCAN+rVV10 single point of a slab in our DFT code, 3 runs (84 to 96 atoms): 46 to 112 s each on 16 vCPUs (AMD EPYC, Intel Xeon)."]}